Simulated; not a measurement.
{"material": "Im-3m Li(100) on P4₂/mnm MgF₂(100)", "family": "metals on semiconductors and insulators", "design": {"substrate": "MgF2", "film": "Li", "fit": 1}, "method": "One abrupt interface between two stoichiometric slabs in vacuum, at 0 K, with the film strained to the substrate. Indices are on the axes of each space group's standard setting. Each crystal was relaxed beforehand in r²SCAN+rVV10 in VASP. The learned potential PET-MAD ranked its faces and endings, and with D3 chose the arrangement, and but for magnetic metals and some other magnets set the film's thinning and inner displacements and each slab's far face, which DFT holds as they are. r²SCAN+rVV10 in our DFT code (PAW, 480 eV, dipole correction) relaxed up to 6 Å on each side of the interface, and the same atoms of each slab alone, for up to three pairs of endings. The values are those of the pair with the highest work of separation less the cost of its two cuts, which is the potential's less what the bare slabs gain in DFT. Band edges are those of the unstrained bulk crystals in HSE06, plus any spin–orbit shift from r²SCAN in VASP, lined up by the atoms' potentials in each slab's middle, and followed to the interface along any field there.", "check_against_measurements": {"summary": "The barriers were compared with published measurements on 249 pairs, whatever face was measured and with a pair's two barriers related by its measured gap, and were 0.45 eV off for electrons and 0.53 for holes (root mean square), with the largest misses on wide gaps. Their differences between two substrates under one metal beat predicting none, though for electrons only narrowly without the gaps of over 5 eV, but those between two metals on one substrate didn't: they were 0.44 eV off against 0.38, though 70% of those measured at 0.2 eV or more had the right sign. The works were compared with those of 62 pairs, mostly from liquid drops on ceramics or glass and then raised by 28% (the median by which the solid metals' calculated surface energies exceed their liquids' measured surface tensions), and were 0.76 J/m² too high on average, most of all on nitrides, SiC and diamond, and their differences were worse than predicting none (1.04 against 0.54 J/m²). The dipole is unchecked. Where two metals' barriers were calculated to differ by 0.65 eV or more, the measured difference was typically a third of that, so a ranking of metals is the calculation's, and may not hold in real contacts. The 25 electron barriers that were calculated at 0.6 eV or less, with 1.5 eV or more for holes, were 0.5 eV too low on average. About a fifth of the library was added after this comparison: most of its magnets, ordered alloys and semimetals, every crystal of over 24 atoms, and those with Pr, Nd or a noble gas. Eleven electron barriers with those metals, seven of them Cr's, were then 0.77 eV off, or 0.43 without Cr on BN, which was 2.2 eV too low. Three more were stopped unfinished.", "properties": {"electron barrier": {"bar": "missed, with an error in a change of substrate of 0.63 eV, against a bar of 0.40 and 1.31 for predicting no change", "least_change_taken_as_resolved": "0.65 eV"}, "hole barrier": {"bar": "missed, with an error in a change of substrate of 0.80 eV, against a bar of 0.40 and 1.71 for predicting no change", "least_change_taken_as_resolved": "0.8 eV"}}, "failed": {"a barrier's change between two metals on one substrate": "an error of 0.44 eV, against a bar of 0.40 and 0.38 for predicting no change", "work of separation": "an error in a change of 1.04 J/m², against a bar of 0.45 and 0.54 for predicting no change"}}, "known_limit": "Against measurements of liquid metals on crystals with a gap, this method's works of separation did worse than predicting no change. They are those of ideal, clean faces, and can be many times the measured ones, above all on diamond, SiC and nitrides.", "warnings": ["Nothing tests how far the two crystals would react in time, or whether this interface could be grown. Other faces, endings or oxygen contents can give very different values."], "substrate": {"formula": "MgF2", "space_group": "P4_2/mnm", "lattice_lengths_A": [4.586, 4.586, 3.027], "face": "(100)", "cells_in_the_ending": 1, "outer_planes_before_relaxing": "F, Mg at 0.9 Å, F at 1.8 Å, F at 2.3 Å", "on_the_relaxed_bare_face": "each element's outermost atom lies at a depth of 0.0 Å for F and 1.0 Å for Mg", "hse06_gap_eV": 9.63, "r2scan_rvv10_gap_without_spin_orbit_coupling_eV": 8.14, "spin_orbit_coupling_included": false, "bare_ionisation_energy_eV": 11.62, "bare_electron_affinity_eV": 1.99}, "film": {"formula": "Li", "space_group": "Im-3m", "lattice_lengths_A": [3.474, 3.474, 3.474], "face": "(100)", "cells_in_the_ending": 1, "outer_planes_before_relaxing": "Li, Li at 1.7 Å", "note": "The lattice lengths are the unstrained crystal's, and the bare levels the strained film's.", "bare_work_function_eV": 3.08}, "fit": "6 cells of Li(100) on 5 of MgF₂(100), with [02-1] along [012], in 69.4 Å² and 162 atoms; the film is strained by −1.6% and −2.6% in the plane and +4.1% along its normal", "values": {"electron_barrier_eV": 1.26, "hole_barrier_eV": 8.37, "work_of_separation_J_per_m2": 0.53, "shortest_distance_across_A": 1.81, "interface_dipole_eV": -0.16}, "standard_errors": {}, "definitions": {"electron_barrier_eV": "The substrate's conduction edge less the Fermi level.", "hole_barrier_eV": "The Fermi level less the substrate's valence edge.", "work_of_separation_J_per_m2": "The energy to part the interface into two relaxed slabs, with the film still strained.", "shortest_distance_across_A": "The shortest distance between an atom of the substrate and one of the film.", "interface_dipole_eV": "How far joining raises the film's levels against the substrate's, from where a common vacuum level puts them."}, "search": ["the learned potential PET-MAD, with D3's dispersion, relaxed 32 placings, and has a work of separation of 0.70 J/m² for this one", "MgF₂ ends, before relaxing and in one cell of its face, in F, Mg at 0.9 Å, F at 1.8 Å, F at 2.3 Å"], "other_endings": [], "bonding": "shortest distance across 1.81 Å (Li–F, the film's atom first); contacts within 1.17 times their covalent radii and 0.7 Å of both atoms' shortest: Li–F 8.6 per nm² at 1.81–2.14 Å", "structure": {"cell_A": [[-6.053, 4.586, 0.0], [-3.027, -9.173, 0.0], [0.0, 0.0, 44.8]], "symbols": "F Mg F F Mg F F Mg F F Mg F F Mg F F Mg F F Mg F F Mg F F Mg F F Mg F F Mg F F Mg F F Mg F F Mg F F Mg F F Mg F F Mg F F Mg F F Mg F F Mg F F Mg F F Mg F F Mg F F Mg F F Mg F F Mg F F Mg F F Mg F F Mg F F Mg F F Mg F F Mg F F Mg F F Mg F F Mg F F Mg F F Mg F F Mg F F Mg F F Mg F Li Li Li Li Li Li Li Li Li Li Li Li Li Li Li Li Li Li Li Li Li Li Li Li Li Li Li Li Li Li Li Li Li Li Li Li Li Li Li Li Li Li", "substrate_atoms": 120, "positions_from_the_learned_potential_A": [[-6.05, -2.95, 7.07], [-4.54, -2.35, 8.05], [-6.05, -1.28, 8.89], [-4.54, -3.63, 9.51], [-6.05, -4.58, 10.38], [-4.54, -0.93, 11.27], [-6.05, -3.21, 11.79], [-4.54, -2.29, 12.69], [-6.05, -1.39, 13.6], [-4.54, -3.68, 14.08], [-6.05, -4.59, 14.99], [-4.54, -0.9, 15.89], [-6.05, -3.2, 16.38], [-4.54, -2.29, 17.28], [-6.05, -1.39, 18.19], [-4.54, -3.68, 18.67], [-6.05, -4.59, 19.57], [-4.55, -0.9, 20.52], [-6.07, -3.25, 21.06], [-4.55, -2.32, 21.85], [-6.03, -1.4, 22.86], [-4.55, -3.62, 23.42], [-6.08, -4.63, 24.21], [-4.54, -0.28, 25.36], [-6.05, 1.64, 7.07], [-4.54, 2.24, 8.05], [-6.05, 3.31, 8.89], [-4.54, 0.95, 9.51], [-6.05, 0.0, 10.38], [-7.57, -5.51, 11.27], [-6.05, 1.37, 11.79], [-4.54, 2.29, 12.69], [-6.05, 3.2, 13.6], [-4.54, 0.9, 14.08], [-6.05, 0.0, 14.99], [-7.57, -5.49, 15.89], [-6.05, 1.39, 16.38], [-4.54, 2.29, 17.28], [-6.05, 3.2, 18.19], [-4.54, 0.9, 18.67], [-6.05, 0.0, 19.57], [-7.56, -5.47, 20.51], [-6.05, 1.37, 21.01], [-4.53, 2.31, 21.83], [-6.05, 3.2, 22.78], [-4.5, 0.97, 23.26], [-6.02, 0.07, 24.09], [-7.57, -5.5, 25.17], [-3.03, -2.95, 7.07], [-1.51, -2.35, 8.05], [-3.03, -1.28, 8.89], [-1.51, -3.63, 9.51], [-3.03, -4.58, 10.38], [-1.51, -0.93, 11.27], [-3.03, -3.21, 11.79], [-1.51, -2.29, 12.69], [-3.03, -1.39, 13.6], [-1.51, -3.68, 14.08], [-3.03, -4.59, 14.99], [-1.51, -0.9, 15.89], [-3.03, -3.2, 16.38], [-1.51, -2.29, 17.28], [-3.03, -1.39, 18.19], [-1.51, -3.68, 18.67], [-3.03, -4.59, 19.57], [-1.52, -0.89, 20.51], [-3.03, -3.24, 21.02], [-1.52, -2.28, 21.83], [-3.06, -1.4, 22.78], [-1.52, -3.57, 23.34], [-3.0, -4.57, 24.18], [-1.61, -1.04, 25.07], [-3.03, 1.64, 7.07], [-4.54, -6.94, 8.05], [-6.05, -5.86, 8.89], [-1.51, 0.95, 9.51], [-3.03, 0.0, 10.38], [-4.54, -5.51, 11.27], [-3.03, 1.37, 11.79], [-4.54, -6.88, 12.69], [-6.05, -5.97, 13.6], [-1.51, 0.9, 14.08], [-3.03, 0.0, 14.99], [-4.54, -5.49, 15.89], [-3.03, 1.39, 16.38], [-4.54, -6.88, 17.28], [-6.05, -5.97, 18.19], [-1.51, 0.9, 18.67], [-3.03, 0.0, 19.57], [-4.53, -5.48, 20.54], [-3.0, 1.36, 21.02], [-4.53, -6.89, 21.89], [-6.03, -5.98, 22.84], [-1.5, 0.97, 23.45], [-3.03, -0.05, 24.12], [-4.49, -5.12, 25.44], [-3.03, -7.53, 7.07], [-7.57, -2.35, 8.05], [-3.03, -5.86, 8.89], [-7.57, -3.63, 9.51], [-3.03, -9.17, 10.38], [-7.57, -0.93, 11.27], [-3.03, -7.8, 11.79], [-7.57, -2.29, 12.69], [-3.03, -5.97, 13.6], [-7.57, -3.68, 14.08], [0.0, 0.0, 14.99], [-7.57, -0.9, 15.89], [-3.03, -7.78, 16.38], [-7.57, -2.29, 17.28], [-3.03, -5.97, 18.19], [-7.57, -3.68, 18.67], [0.0, 0.0, 19.57], [-7.57, -0.9, 20.55], [-3.02, -7.83, 21.06], [-7.57, -2.31, 21.92], [-3.04, -5.98, 22.89], [-7.59, -3.61, 23.47], [-6.09, 4.46, 24.24], [-7.48, -0.58, 25.23], [-5.1, 3.82, 37.73], [-1.32, -0.01, 35.82], [-5.1, 3.81, 34.05], [-1.31, -0.02, 32.3], [-5.14, 3.82, 30.57], [-1.26, 0.17, 28.63], [-7.8, -5.3, 26.99], [-6.62, -0.77, 37.73], [-2.83, -4.6, 35.82], [-6.61, -0.78, 34.05], [-2.83, -4.6, 32.3], [-6.55, -0.81, 30.55], [-2.71, -4.55, 28.91], [-6.82, -1.18, 26.84], [-2.08, -2.3, 37.73], [-4.34, -1.54, 35.82], [-2.07, -2.31, 34.05], [-4.34, -1.55, 32.3], [-2.08, -2.2, 30.57], [-4.32, -1.7, 28.82], [-1.84, -1.95, 26.67], [-3.59, 0.76, 37.73], [-5.86, 1.52, 35.82], [-3.59, 0.75, 34.05], [-5.85, 1.51, 32.3], [-3.62, 0.67, 30.52], [-5.99, 1.57, 28.86], [-4.05, 0.56, 27.0], [-3.59, -6.89, 37.73], [-5.86, -6.12, 35.82], [-3.59, -6.89, 34.05], [-5.85, -6.13, 32.3], [-3.56, -6.87, 30.58], [-5.89, -6.24, 28.96], [-3.98, -6.68, 26.65], [-5.1, -3.83, 37.73], [-7.37, -3.07, 35.82], [-5.1, -3.84, 34.05], [-7.37, -3.08, 32.3], [-5.1, -3.88, 30.56], [-7.39, -3.11, 28.82], [-4.85, -3.97, 27.03]], "relaxed_positions_A": [[-6.05, -2.95, 7.07], [-4.54, -2.35, 8.05], [-6.05, -1.28, 8.89], [-4.54, -3.63, 9.51], [-6.05, -4.58, 10.38], [-4.54, -0.93, 11.27], [-6.05, -3.21, 11.79], [-4.54, -2.29, 12.69], [-6.05, -1.39, 13.6], [-4.54, -3.68, 14.08], [-6.05, -4.59, 14.99], [-4.54, -0.9, 15.89], [-6.05, -3.2, 16.38], [-4.54, -2.29, 17.28], [-6.05, -1.39, 18.19], [-4.54, -3.68, 18.67], [-6.05, -4.59, 19.57], [-4.54, -0.93, 20.47], [-6.07, -3.22, 21.0], [-4.54, -2.33, 21.88], [-6.02, -1.37, 22.79], [-4.54, -3.66, 23.36], [-6.08, -4.62, 24.25], [-4.53, -0.38, 25.32], [-6.05, 1.64, 7.07], [-4.54, 2.24, 8.05], [-6.05, 3.31, 8.89], [-4.54, 0.95, 9.51], [-6.05, 0.0, 10.38], [-7.57, -5.51, 11.27], [-6.05, 1.37, 11.79], [-4.54, 2.29, 12.69], [-6.05, 3.2, 13.6], [-4.54, 0.9, 14.08], [-6.05, 0.0, 14.99], [-7.57, -5.49, 15.89], [-6.05, 1.39, 16.38], [-4.54, 2.29, 17.28], [-6.05, 3.2, 18.19], [-4.54, 0.9, 18.67], [-6.05, 0.0, 19.57], [-7.56, -5.5, 20.47], [-6.06, 1.38, 20.99], [-4.53, 2.33, 21.87], [-6.05, 3.25, 22.74], [-4.52, 0.96, 23.26], [-6.02, 0.03, 24.13], [-7.59, -5.57, 25.06], [-3.03, -2.95, 7.07], [-1.51, -2.35, 8.05], [-3.03, -1.28, 8.89], [-1.51, -3.63, 9.51], [-3.03, -4.58, 10.38], [-1.51, -0.93, 11.27], [-3.03, -3.21, 11.79], [-1.51, -2.29, 12.69], [-3.03, -1.39, 13.6], [-1.51, -3.68, 14.08], [-3.03, -4.59, 14.99], [-1.51, -0.9, 15.89], [-3.03, -3.2, 16.38], [-1.51, -2.29, 17.28], [-3.03, -1.39, 18.19], [-1.51, -3.68, 18.67], [-3.03, -4.59, 19.57], [-1.52, -0.91, 20.47], [-3.02, -3.22, 20.99], [-1.52, -2.27, 21.89], [-3.07, -1.36, 22.76], [-1.51, -3.6, 23.34], [-3.0, -4.6, 24.27], [-1.57, -1.06, 24.99], [-3.03, 1.64, 7.07], [-4.54, -6.94, 8.05], [-6.05, -5.86, 8.89], [-1.51, 0.95, 9.51], [-3.03, 0.0, 10.38], [-4.54, -5.51, 11.27], [-3.03, 1.37, 11.79], [-4.54, -6.88, 12.69], [-6.05, -5.97, 13.6], [-1.51, 0.9, 14.08], [-3.03, 0.0, 14.99], [-4.54, -5.49, 15.89], [-3.03, 1.39, 16.38], [-4.54, -6.88, 17.28], [-6.05, -5.97, 18.19], [-1.51, 0.9, 18.67], [-3.03, 0.0, 19.57], [-4.54, -5.49, 20.49], [-3.01, 1.39, 20.98], [-4.53, -6.87, 21.9], [-6.03, -5.94, 22.79], [-1.5, 0.96, 23.35], [-3.01, -0.02, 24.17], [-4.52, -5.33, 25.32], [-3.03, -7.53, 7.07], [-7.57, -2.35, 8.05], [-3.03, -5.86, 8.89], [-7.57, -3.63, 9.51], [-3.03, -9.17, 10.38], [-7.57, -0.93, 11.27], [-3.03, -7.8, 11.79], [-7.57, -2.29, 12.69], [-3.03, -5.97, 13.6], [-7.57, -3.68, 14.08], [0.0, 0.0, 14.99], [-7.57, -0.9, 15.89], [-3.03, -7.78, 16.38], [-7.57, -2.29, 17.28], [-3.03, -5.97, 18.19], [-7.57, -3.68, 18.67], [0.0, 0.0, 19.57], [-7.57, -0.92, 20.5], [-3.02, -7.79, 21.0], [-7.57, -2.29, 21.92], [-3.03, -5.94, 22.82], [-7.58, -3.64, 23.36], [-6.08, 4.52, 24.25], [-7.47, -0.85, 25.07], [-5.15, 3.74, 38.02], [-1.36, -0.09, 36.11], [-5.14, 3.73, 34.34], [-1.36, -0.1, 32.59], [-5.2, 3.74, 30.76], [-1.33, 0.08, 28.69], [-7.78, -5.48, 26.87], [-6.66, -0.85, 38.02], [-2.87, -4.67, 36.11], [-6.65, -0.86, 34.34], [-2.87, -4.68, 32.59], [-6.61, -0.93, 30.73], [-2.64, -4.62, 28.85], [-6.99, -1.56, 26.66], [-2.12, -2.38, 38.02], [-4.39, -1.62, 36.11], [-2.11, -2.39, 34.34], [-4.38, -1.63, 32.59], [-2.11, -2.28, 30.77], [-4.39, -1.81, 28.88], [-1.87, -2.0, 26.57], [-3.63, 0.68, 38.02], [-5.9, 1.44, 36.11], [-3.63, 0.67, 34.34], [-5.9, 1.43, 32.59], [-3.68, 0.57, 30.71], [-6.03, 1.51, 28.89], [-4.17, 0.38, 27.0], [-3.63, -6.97, 38.02], [-5.9, -6.2, 36.11], [-3.63, -6.97, 34.34], [-5.9, -6.21, 32.59], [-3.57, -6.91, 30.72], [-5.97, -6.34, 29.01], [-4.21, -6.81, 26.59], [-5.15, -3.91, 38.02], [-7.41, -3.15, 36.11], [-5.14, -3.92, 34.34], [-7.41, -3.15, 32.59], [-5.13, -4.01, 30.72], [-7.42, -3.29, 28.82], [-4.8, -4.06, 27.02]], "largest_force_eV_per_A": 0.037}, "run_times": ["structure search with the learned potential PET-MAD and D3 (162 atoms): 295 s on 16 vCPUs (AMD EPYC).", "r²SCAN+rVV10 potentials and edges of a bulk crystal in our DFT code (6 atoms): 3 s on 16 vCPUs (AMD EPYC).", "HSE06 band edges of a bulk crystal in our DFT code (6 atoms): 5 s on 16 vCPUs (Intel Xeon).", "r²SCAN+rVV10 relaxation of a slab in our DFT code, 2 runs (120 to 162 atoms): 102 to 354 s each on 16 vCPUs (AMD EPYC, Intel Xeon).", "r²SCAN+rVV10 single point of a slab in our DFT code, 2 runs (120 to 162 atoms): 113 to 246 s each on 16 vCPUs (AMD EPYC).", "r²SCAN+rVV10 relaxation of a slab in our DFT code (42 atoms): 90 s on 16 vCPUs (AMD EPYC).", "r²SCAN+rVV10 single point of a slab in our DFT code (42 atoms): 35 s on 16 vCPUs (AMD EPYC)."]}